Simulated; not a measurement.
{"series": "Thermal ALD on Rh(111) from RhH(CO)4", "what_changes": "the co-reactant", "about": "These values are gathered from the members' own records, and the series may have further members that aren't given here. A pair of members is compared in the methods that have both. The methods disagree on it if two put it in opposite orders, each by more than any stated margin, and it's otherwise too close to tell if one is within that margin. Signs are counted likewise. A percentage is null where the mean size is within the margin. Agreement between methods doesn't show that they're right.", "quantities": [{"quantity": "the lowest temperature at which the film grows, limited or not, in K", "methods_and_checks": ["Our own mean-field simulations of thermal ALD on one face of the film, every 25 °C from 50 to 650 °C, with rate constants from plane-wave DFT: rev-vdW-DF2's structures and vibrations, and each functional's single points. Doses are 10 Pa of the precursor for 2 s and 100 Pa of each co-reactant for 10 s. optB88-vdW is close kin to rev-vdW-DF2, and RPBE has no dispersion, which can give a molecule a false barrier to landing. The model has only the film's own surface and buries free carbon only where a quantity says so, so it can miss the decomposition that ends a real window. It assumes that by-products never return, so that an uphill cycle can run, that a dose of Si or B limits itself, and that just one layer of a compound film can react in a cycle, and mixes freely. It also assumes that H and a co-reactant's own species don't crowd the precursor's, though in DFT's layers they do. Many windows rest on that, so a note gives rev-vdW-DF2's value with shared crowding where it differs. Each cycle has its own list of steps, whose choice can change a carbon-bearing precursor's growth hundreds of times, and decide whether there is any. A full layer can jam, since a step's products need their whole size in it, which can give a false lack of growth. Growth can be very sensitive to those sizes: making one residue 7% smaller cut one cycle's a hundredfold, and giving fragments that differ only in H their own sizes, in place of one, moved some onsets by over 200 K, in several functionals alike. Growth counts as the film's where it's near its composition, the precursor doesn't go on depositing with its residues, and no one foreign solid stays favoured, with over one atom a nm² of its foreign elements on the face, through all the doses (in unlimited growth, the precursor's) of the last cycle, or of most of the last ones where they swing. One usually is after some dose, so a real film may be impure. Growth doesn't count as self-limited where a longer dose of the precursor, or of a co-reactant with Al or Zn, was found to raise the deposit steeply, to several layers. All four functionals put every checked deposition from a halide, a carbonyl or RuO4 too far uphill, by about half of its enthalpy's mean size, so a lack of growth, or etching, may be false even where they agree. This model missed our pass mark against published processes (70% of each outcome right, and temperatures within 50 K, better than guessing their median and 75% in order). So did an earlier version, whose cases guided its changes. It ran at its own doses, on flat faces, and is fitted to no case, but wasn't built blind to any. Growth counted, self-limited or not, at any temperature that the paper tried, unless one foreign solid stayed favoured. The figures are rev-vdW-DF2's. Its new cases are too few for a pass. Of 6 processes that grew the metal, it grew it in 3, but all of those are just old cases with one more dose. In 6 that grew an oxide or a nitride, it grew no metal, but nothing else either. For 7 precursors, its temperatures of decomposition were a mean 219 K from the published ones (42% of the absolute temperature; +162 K with its sign), or 120 K (23%; +40 K) if their carbon can become graphite, against 85 K for guessing their median. Many of the published ones are only upper bounds, and one is disputed. On the old cases, which are no test of the changes, it grew the metal in 19 of the 24 that did (RPBE in 4, and rev-vdW-DF2 in 2 if every adsorbate crowds every other), and wrongly in 3 of the 11 that didn't. It was off by 78 K (16%; +58 K) in 18 lowest reported temperatures of growth, against 47 K for guessing, and by 267 K (50%; +255 K) in 8 of decomposition, or 126 K (24%; +37 K) with graphite, against 86 K. Temperatures outside 50 to 650 °C count as those ends, and without graphite 9 of the 15 precursors didn't decompose below 650 °C. Most of the processes that grew the metal burn the ligands of Ru, Rh or Ir, and none confirms the model's growth from a chloride, or of a silicide or an aluminide. The model also missed our pass mark on published processes for Co, Cu, Ni, Pt, W and four nitrides, with no silicide or aluminide among them. They were listed beforehand, but the model was then changed after runs on closely related cycles, and a few weren't calculated. In rev-vdW-DF2 it grew the metal in 13 of 15 that did (7 if every adsorbate crowds every other, and 4 in RPBE), though two of those were only a Cu precursor's own decomposition. The count stayed at 13 until more of nitrogen's steps were added, which made it 14, but that came after these results had been seen, so the gain is no test. It grew the metal in just 2 of 12 more that had been set aside as poorer tests. It grew a conducting nitride in 2 of 10 that did, and only from 450 °C. Of 28 that gave an oxide, another nitride or nothing, it wrongly grew the conductor in 11 (4 with that crowding), and nothing in 14. With O₂ or O₃ as the only co-reactant, all 12 processes of Co, Cu, Ni and W really gave oxides, but it gave the metal in 7. It was off by a mean 122 K (23% of the absolute temperature; +89 K with its sign) in 11 lowest reported temperatures of growth, most of all on the nitrides, against 79 K for guessing their median. In 11 temperatures of decomposition, many only bounds and none on Cu or Ni, it was off by 264 K (51%; +264 K), or 135 K (26%; +84 K) with graphite, against 66 K. Those figures count as 650 °C the 2 that didn't grow below that, and the 7 that didn't decompose (1 with graphite)."], "members": [{"member": "(CH3)2NNH2", "note": "None up to 923 K in rev-vdW-DF2 and r²SCAN+rVV10. How much of it would form wasn't calculated. The precursor's carbon has no sink in the model's main runs, so any that stays shuts the face, and limits the growth by assumption. A lack of deposition by the precursor alone, or a window's upper end, is therefore no sign that it's stable. In the other limit, if its carbon can also become graphite with no barrier, which may be too easy, the precursor alone first goes on depositing at 75 °C in rev-vdW-DF2. Only bare C atoms and chains become graphite, so any other fragments can jam the face, and delay that by over 100 K.", "optB88-vdW": 748.0, "RPBE": 498.0}, {"member": "(CH3)3CNH2", "note": "None up to 923 K in optB88-vdW. Perhaps lower in rev-vdW-DF2 and RPBE. How much of it would form wasn't calculated. The precursor's carbon has no sink in the model's main runs, so any that stays shuts the face, and limits the growth by assumption. A lack of deposition by the precursor alone, or a window's upper end, is therefore no sign that it's stable. In the other limit, if its carbon can also become graphite with no barrier, which may be too easy, the precursor alone first goes on depositing at 75 °C in rev-vdW-DF2. Only bare C atoms and chains become graphite, so any other fragments can jam the face, and delay that by over 100 K."}, {"member": "CH3CH(CH3)OH", "note": "None up to 923 K in r²SCAN+rVV10 and optB88-vdW. Perhaps lower in rev-vdW-DF2 and RPBE. How much of it would form wasn't calculated. The precursor's carbon has no sink in the model's main runs, so any that stays shuts the face, and limits the growth by assumption. A lack of deposition by the precursor alone, or a window's upper end, is therefore no sign that it's stable. In the other limit, if its carbon can also become graphite with no barrier, which may be too easy, the precursor alone first goes on depositing at 75 °C in rev-vdW-DF2. Only bare C atoms and chains become graphite, so any other fragments can jam the face, and delay that by over 100 K."}, {"member": "CH3CH2I and then H2", "note": "None up to 923 K in optB88-vdW. Perhaps lower in rev-vdW-DF2. How much of it would form wasn't calculated. The precursor's carbon has no sink in the model's main runs, so any that stays shuts the face, and limits the growth by assumption. A lack of deposition by the precursor alone, or a window's upper end, is therefore no sign that it's stable. In the other limit, if its carbon can also become graphite with no barrier, which may be too easy, the precursor alone first goes on depositing at 75 °C in rev-vdW-DF2. Only bare C atoms and chains become graphite, so any other fragments can jam the face, and delay that by over 100 K.", "r²SCAN+rVV10": 348.0, "RPBE": 773.0}, {"member": "CH3CH2OH", "note": "None up to 923 K in r²SCAN+rVV10, optB88-vdW and RPBE. Perhaps lower in rev-vdW-DF2. How much of it would form wasn't calculated. The precursor's carbon has no sink in the model's main runs, so any that stays shuts the face, and limits the growth by assumption. A lack of deposition by the precursor alone, or a window's upper end, is therefore no sign that it's stable. In the other limit, if its carbon can also become graphite with no barrier, which may be too easy, the precursor alone first goes on depositing at 75 °C in rev-vdW-DF2. Only bare C atoms and chains become graphite, so any other fragments can jam the face, and delay that by over 100 K."}, {"member": "CH3OH", "note": "Perhaps lower in rev-vdW-DF2, optB88-vdW and RPBE. The precursor's carbon has no sink in the model's main runs, so any that stays shuts the face, and limits the growth by assumption. A lack of deposition by the precursor alone, or a window's upper end, is therefore no sign that it's stable. In the other limit, if its carbon can also become graphite with no barrier, which may be too easy, the precursor alone first goes on depositing at 75 °C in rev-vdW-DF2. Only bare C atoms and chains become graphite, so any other fragments can jam the face, and delay that by over 100 K."}, {"member": "H2", "note": "Perhaps lower in rev-vdW-DF2, optB88-vdW and RPBE. The precursor's carbon has no sink in the model's main runs, so any that stays shuts the face, and limits the growth by assumption. A lack of deposition by the precursor alone, or a window's upper end, is therefore no sign that it's stable. In the other limit, if its carbon can also become graphite with no barrier, which may be too easy, the precursor alone first goes on depositing at 75 °C in rev-vdW-DF2. Only bare C atoms and chains become graphite, so any other fragments can jam the face, and delay that by over 100 K. Growth counts as self-limited at 100 °C in r²SCAN+rVV10, though it's unlimited at a lower temperature. Only thresholds tell the two apart, so it may still rise in step with the dose.", "r²SCAN+rVV10": 348.0}, {"member": "H2O", "note": "Perhaps lower in rev-vdW-DF2, optB88-vdW and RPBE. The precursor's carbon has no sink in the model's main runs, so any that stays shuts the face, and limits the growth by assumption. A lack of deposition by the precursor alone, or a window's upper end, is therefore no sign that it's stable. In the other limit, if its carbon can also become graphite with no barrier, which may be too easy, the precursor alone first goes on depositing at 75 °C in rev-vdW-DF2. Only bare C atoms and chains become graphite, so any other fragments can jam the face, and delay that by over 100 K. Growth counts as self-limited at 100 °C in r²SCAN+rVV10, though it's unlimited at a lower temperature. Only thresholds tell the two apart, so it may still rise in step with the dose.", "r²SCAN+rVV10": 348.0}, {"member": "H2O2", "note": "Perhaps lower in rev-vdW-DF2, r²SCAN+rVV10, optB88-vdW and RPBE. At 75 °C rev-vdW-DF2 favours solid RhO2 after H2O2, by 0.10 eV an atom. The model keeps such atoms on top, for another dose to remove, so a real film may be less pure, or that solid. The precursor's carbon has no sink in the model's main runs, so any that stays shuts the face, and limits the growth by assumption. A lack of deposition by the precursor alone, or a window's upper end, is therefore no sign that it's stable. In the other limit, if its carbon can also become graphite with no barrier, which may be too easy, the precursor alone first goes on depositing at 75 °C in rev-vdW-DF2. Only bare C atoms and chains become graphite, so any other fragments can jam the face, and delay that by over 100 K."}, {"member": "HCHO", "note": "None up to 923 K in rev-vdW-DF2 and r²SCAN+rVV10. Perhaps lower in optB88-vdW and RPBE. With shared crowding, 348 K. How much of it would form wasn't calculated. The precursor's carbon has no sink in the model's main runs, so any that stays shuts the face, and limits the growth by assumption. A lack of deposition by the precursor alone, or a window's upper end, is therefore no sign that it's stable. In the other limit, if its carbon can also become graphite with no barrier, which may be too easy, the precursor alone first goes on depositing at 75 °C in rev-vdW-DF2. Only bare C atoms and chains become graphite, so any other fragments can jam the face, and delay that by over 100 K."}, {"member": "HCOOH", "note": "Perhaps lower in rev-vdW-DF2, optB88-vdW and RPBE. The precursor's carbon has no sink in the model's main runs, so any that stays shuts the face, and limits the growth by assumption. A lack of deposition by the precursor alone, or a window's upper end, is therefore no sign that it's stable. In the other limit, if its carbon can also become graphite with no barrier, which may be too easy, the precursor alone first goes on depositing at 75 °C in rev-vdW-DF2. Only bare C atoms and chains become graphite, so any other fragments can jam the face, and delay that by over 100 K."}, {"member": "HI and then H2", "note": "Perhaps lower in rev-vdW-DF2 and RPBE. How much of it would form wasn't calculated. At 50 °C rev-vdW-DF2 favours solid RhI3 after HI, by 0.13 eV an atom. The model keeps such atoms on top, for another dose to remove, so a real film may be less pure, or that solid. The precursor's carbon has no sink in the model's main runs, so any that stays shuts the face, and limits the growth by assumption. A lack of deposition by the precursor alone, or a window's upper end, is therefore no sign that it's stable. In the other limit, if its carbon can also become graphite with no barrier, which may be too easy, the precursor alone first goes on depositing at 75 °C in rev-vdW-DF2. Only bare C atoms and chains become graphite, so any other fragments can jam the face, and delay that by over 100 K. Growth counts as self-limited at 100 °C in r²SCAN+rVV10, though it's unlimited at a lower temperature. Only thresholds tell the two apart, so it may still rise in step with the dose.", "r²SCAN+rVV10": 348.0, "optB88-vdW": 348.0}, {"member": "N2H4", "note": "Perhaps lower in rev-vdW-DF2, optB88-vdW and RPBE. The precursor's carbon has no sink in the model's main runs, so any that stays shuts the face, and limits the growth by assumption. A lack of deposition by the precursor alone, or a window's upper end, is therefore no sign that it's stable. In the other limit, if its carbon can also become graphite with no barrier, which may be too easy, the precursor alone first goes on depositing at 75 °C in rev-vdW-DF2. Only bare C atoms and chains become graphite, so any other fragments can jam the face, and delay that by over 100 K.", "r²SCAN+rVV10": 348.0}, {"member": "N2O", "note": "Perhaps lower in rev-vdW-DF2, r²SCAN+rVV10, optB88-vdW and RPBE. The precursor's carbon has no sink in the model's main runs, so any that stays shuts the face, and limits the growth by assumption. A lack of deposition by the precursor alone, or a window's upper end, is therefore no sign that it's stable. In the other limit, if its carbon can also become graphite with no barrier, which may be too easy, the precursor alone first goes on depositing at 75 °C in rev-vdW-DF2. Only bare C atoms and chains become graphite, so any other fragments can jam the face, and delay that by over 100 K."}, {"member": "NH3", "note": "Perhaps lower in rev-vdW-DF2, optB88-vdW and RPBE. The precursor's carbon has no sink in the model's main runs, so any that stays shuts the face, and limits the growth by assumption. A lack of deposition by the precursor alone, or a window's upper end, is therefore no sign that it's stable. In the other limit, if its carbon can also become graphite with no barrier, which may be too easy, the precursor alone first goes on depositing at 75 °C in rev-vdW-DF2. Only bare C atoms and chains become graphite, so any other fragments can jam the face, and delay that by over 100 K."}, {"member": "NH3 and then H2", "note": "Perhaps lower in rev-vdW-DF2, optB88-vdW and RPBE. The precursor's carbon has no sink in the model's main runs, so any that stays shuts the face, and limits the growth by assumption. A lack of deposition by the precursor alone, or a window's upper end, is therefore no sign that it's stable. In the other limit, if its carbon can also become graphite with no barrier, which may be too easy, the precursor alone first goes on depositing at 75 °C in rev-vdW-DF2. Only bare C atoms and chains become graphite, so any other fragments can jam the face, and delay that by over 100 K.", "r²SCAN+rVV10": 348.0}, {"member": "O2", "note": "Perhaps lower in rev-vdW-DF2, r²SCAN+rVV10, optB88-vdW and RPBE. At 75 °C rev-vdW-DF2 favours solid RhO2 after O2, by 0.36 eV an atom. The model keeps such atoms on top, for another dose to remove, so a real film may be less pure, or that solid. The precursor's carbon has no sink in the model's main runs, so any that stays shuts the face, and limits the growth by assumption. A lack of deposition by the precursor alone, or a window's upper end, is therefore no sign that it's stable. In the other limit, if its carbon can also become graphite with no barrier, which may be too easy, the precursor alone first goes on depositing at 75 °C in rev-vdW-DF2. Only bare C atoms and chains become graphite, so any other fragments can jam the face, and delay that by over 100 K. RhO2 leaves as fast as its vapour pressure in the model allows at 350 to 400 °C in RPBE. That rate is an upper bound, and the pressure can be several powers of ten off, so any etching, onset or end of growth there is unsure."}, {"member": "O2 and then CH3OH", "note": "Perhaps lower in rev-vdW-DF2, r²SCAN+rVV10, optB88-vdW and RPBE. At 50 °C rev-vdW-DF2 favours solid RhO2 after O2, by 0.32 eV an atom. The model keeps such atoms on top, for another dose to remove, so a real film may be less pure, or that solid. The precursor's carbon has no sink in the model's main runs, so any that stays shuts the face, and limits the growth by assumption. A lack of deposition by the precursor alone, or a window's upper end, is therefore no sign that it's stable. In the other limit, if its carbon can also become graphite with no barrier, which may be too easy, the precursor alone first goes on depositing at 75 °C in rev-vdW-DF2. Only bare C atoms and chains become graphite, so any other fragments can jam the face, and delay that by over 100 K. RhO2 leaves as fast as its vapour pressure in the model allows at 350 to 400 °C in RPBE. That rate is an upper bound, and the pressure can be several powers of ten off, so any etching, onset or end of growth there is unsure."}, {"member": "O2 and then H2", "note": "Perhaps lower in rev-vdW-DF2, r²SCAN+rVV10, optB88-vdW and RPBE. At 75 °C rev-vdW-DF2 favours solid RhO2 after O2, by 0.36 eV an atom. The model keeps such atoms on top, for another dose to remove, so a real film may be less pure, or that solid. The precursor's carbon has no sink in the model's main runs, so any that stays shuts the face, and limits the growth by assumption. A lack of deposition by the precursor alone, or a window's upper end, is therefore no sign that it's stable. In the other limit, if its carbon can also become graphite with no barrier, which may be too easy, the precursor alone first goes on depositing at 75 °C in rev-vdW-DF2. Only bare C atoms and chains become graphite, so any other fragments can jam the face, and delay that by over 100 K. RhO2 leaves as fast as its vapour pressure in the model allows at 350 to 400 °C in RPBE. That rate is an upper bound, and the pressure can be several powers of ten off, so any etching, onset or end of growth there is unsure."}, {"member": "O2 and then NH3", "note": "Perhaps lower in rev-vdW-DF2, r²SCAN+rVV10, optB88-vdW and RPBE. At 75 °C rev-vdW-DF2 favours solid RhO2 after O2, by 0.36 eV an atom; and RhO2 after NH3, by 0.33 eV an atom. The model keeps such atoms on top, for another dose to remove, so a real film may be less pure, or that solid. The precursor's carbon has no sink in the model's main runs, so any that stays shuts the face, and limits the growth by assumption. A lack of deposition by the precursor alone, or a window's upper end, is therefore no sign that it's stable. In the other limit, if its carbon can also become graphite with no barrier, which may be too easy, the precursor alone first goes on depositing at 75 °C in rev-vdW-DF2. Only bare C atoms and chains become graphite, so any other fragments can jam the face, and delay that by over 100 K. RhO2 leaves as fast as its vapour pressure in the model allows at 350 to 400 °C in RPBE. That rate is an upper bound, and the pressure can be several powers of ten off, so any etching, onset or end of growth there is unsure."}, {"member": "O3", "note": "Perhaps lower in rev-vdW-DF2, optB88-vdW and RPBE. With shared crowding, 573 K. How much of it would form wasn't calculated. At 75 °C rev-vdW-DF2 favours solid RhO2 after O3, by 1.46 eV an atom. The model keeps such atoms on top, for another dose to remove, so a real film may be less pure, or that solid. The precursor's carbon has no sink in the model's main runs, so any that stays shuts the face, and limits the growth by assumption. A lack of deposition by the precursor alone, or a window's upper end, is therefore no sign that it's stable. In the other limit, if its carbon can also become graphite with no barrier, which may be too easy, the precursor alone first goes on depositing at 75 °C in rev-vdW-DF2. Only bare C atoms and chains become graphite, so any other fragments can jam the face, and delay that by over 100 K.", "r²SCAN+rVV10": 348.0}, {"member": "O3 and then H2", "note": "Perhaps lower in rev-vdW-DF2, r²SCAN+rVV10, optB88-vdW and RPBE. With shared crowding, 548 K. At 75 °C rev-vdW-DF2 favours solid RhO2 after O3, by 1.46 eV an atom. The model keeps such atoms on top, for another dose to remove, so a real film may be less pure, or that solid. The precursor's carbon has no sink in the model's main runs, so any that stays shuts the face, and limits the growth by assumption. A lack of deposition by the precursor alone, or a window's upper end, is therefore no sign that it's stable. In the other limit, if its carbon can also become graphite with no barrier, which may be too easy, the precursor alone first goes on depositing at 75 °C in rev-vdW-DF2. Only bare C atoms and chains become graphite, so any other fragments can jam the face, and delay that by over 100 K."}, {"member": "chd", "note": "Perhaps lower in rev-vdW-DF2, optB88-vdW and RPBE. The precursor's carbon has no sink in the model's main runs, so any that stays shuts the face, and limits the growth by assumption. A lack of deposition by the precursor alone, or a window's upper end, is therefore no sign that it's stable. In the other limit, if its carbon can also become graphite with no barrier, which may be too easy, the precursor alone first goes on depositing at 75 °C in rev-vdW-DF2. Only bare C atoms and chains become graphite, so any other fragments can jam the face, and delay that by over 100 K."}]}, {"quantity": "the width of the film's window of self-limited growth up to 400 °C, in K (25 for each temperature in it)", "methods_and_checks": ["Our own mean-field simulations of thermal ALD on one face of the film, every 25 °C from 50 to 650 °C, with rate constants from plane-wave DFT: rev-vdW-DF2's structures and vibrations, and each functional's single points. Doses are 10 Pa of the precursor for 2 s and 100 Pa of each co-reactant for 10 s. optB88-vdW is close kin to rev-vdW-DF2, and RPBE has no dispersion, which can give a molecule a false barrier to landing. The model has only the film's own surface and buries free carbon only where a quantity says so, so it can miss the decomposition that ends a real window. It assumes that by-products never return, so that an uphill cycle can run, that a dose of Si or B limits itself, and that just one layer of a compound film can react in a cycle, and mixes freely. It also assumes that H and a co-reactant's own species don't crowd the precursor's, though in DFT's layers they do. Many windows rest on that, so a note gives rev-vdW-DF2's value with shared crowding where it differs. Each cycle has its own list of steps, whose choice can change a carbon-bearing precursor's growth hundreds of times, and decide whether there is any. A full layer can jam, since a step's products need their whole size in it, which can give a false lack of growth. Growth can be very sensitive to those sizes: making one residue 7% smaller cut one cycle's a hundredfold, and giving fragments that differ only in H their own sizes, in place of one, moved some onsets by over 200 K, in several functionals alike. Growth counts as the film's where it's near its composition, the precursor doesn't go on depositing with its residues, and no one foreign solid stays favoured, with over one atom a nm² of its foreign elements on the face, through all the doses (in unlimited growth, the precursor's) of the last cycle, or of most of the last ones where they swing. One usually is after some dose, so a real film may be impure. Growth doesn't count as self-limited where a longer dose of the precursor, or of a co-reactant with Al or Zn, was found to raise the deposit steeply, to several layers. All four functionals put every checked deposition from a halide, a carbonyl or RuO4 too far uphill, by about half of its enthalpy's mean size, so a lack of growth, or etching, may be false even where they agree. This model missed our pass mark against published processes (70% of each outcome right, and temperatures within 50 K, better than guessing their median and 75% in order). So did an earlier version, whose cases guided its changes. It ran at its own doses, on flat faces, and is fitted to no case, but wasn't built blind to any. Growth counted, self-limited or not, at any temperature that the paper tried, unless one foreign solid stayed favoured. The figures are rev-vdW-DF2's. Its new cases are too few for a pass. Of 6 processes that grew the metal, it grew it in 3, but all of those are just old cases with one more dose. In 6 that grew an oxide or a nitride, it grew no metal, but nothing else either. For 7 precursors, its temperatures of decomposition were a mean 219 K from the published ones (42% of the absolute temperature; +162 K with its sign), or 120 K (23%; +40 K) if their carbon can become graphite, against 85 K for guessing their median. Many of the published ones are only upper bounds, and one is disputed. On the old cases, which are no test of the changes, it grew the metal in 19 of the 24 that did (RPBE in 4, and rev-vdW-DF2 in 2 if every adsorbate crowds every other), and wrongly in 3 of the 11 that didn't. It was off by 78 K (16%; +58 K) in 18 lowest reported temperatures of growth, against 47 K for guessing, and by 267 K (50%; +255 K) in 8 of decomposition, or 126 K (24%; +37 K) with graphite, against 86 K. Temperatures outside 50 to 650 °C count as those ends, and without graphite 9 of the 15 precursors didn't decompose below 650 °C. Most of the processes that grew the metal burn the ligands of Ru, Rh or Ir, and none confirms the model's growth from a chloride, or of a silicide or an aluminide. The model also missed our pass mark on published processes for Co, Cu, Ni, Pt, W and four nitrides, with no silicide or aluminide among them. They were listed beforehand, but the model was then changed after runs on closely related cycles, and a few weren't calculated. In rev-vdW-DF2 it grew the metal in 13 of 15 that did (7 if every adsorbate crowds every other, and 4 in RPBE), though two of those were only a Cu precursor's own decomposition. The count stayed at 13 until more of nitrogen's steps were added, which made it 14, but that came after these results had been seen, so the gain is no test. It grew the metal in just 2 of 12 more that had been set aside as poorer tests. It grew a conducting nitride in 2 of 10 that did, and only from 450 °C. Of 28 that gave an oxide, another nitride or nothing, it wrongly grew the conductor in 11 (4 with that crowding), and nothing in 14. With O₂ or O₃ as the only co-reactant, all 12 processes of Co, Cu, Ni and W really gave oxides, but it gave the metal in 7. It was off by a mean 122 K (23% of the absolute temperature; +89 K with its sign) in 11 lowest reported temperatures of growth, most of all on the nitrides, against 79 K for guessing their median. In 11 temperatures of decomposition, many only bounds and none on Cu or Ni, it was off by 264 K (51%; +264 K), or 135 K (26%; +84 K) with graphite, against 66 K. Those figures count as 650 °C the 2 that didn't grow below that, and the 7 that didn't decompose (1 with graphite)."], "members": [{"member": "(CH3)2NNH2", "note": "The precursor's carbon has no sink in the model's main runs, so any that stays shuts the face, and limits the growth by assumption. A lack of deposition by the precursor alone, or a window's upper end, is therefore no sign that it's stable. In the other limit, if its carbon can also become graphite with no barrier, which may be too easy, the precursor alone first goes on depositing at 75 °C in rev-vdW-DF2. Only bare C atoms and chains become graphite, so any other fragments can jam the face, and delay that by over 100 K.", "rev-vdW-DF2": 0.0, "r²SCAN+rVV10": 0.0, "optB88-vdW": 0.0, "RPBE": 0.0}, {"member": "(CH3)3CNH2", "note": "The precursor's carbon has no sink in the model's main runs, so any that stays shuts the face, and limits the growth by assumption. A lack of deposition by the precursor alone, or a window's upper end, is therefore no sign that it's stable. In the other limit, if its carbon can also become graphite with no barrier, which may be too easy, the precursor alone first goes on depositing at 75 °C in rev-vdW-DF2. Only bare C atoms and chains become graphite, so any other fragments can jam the face, and delay that by over 100 K.", "rev-vdW-DF2": 0.0, "r²SCAN+rVV10": 0.0, "optB88-vdW": 0.0, "RPBE": 0.0}, {"member": "CH3CH(CH3)OH", "note": "The precursor's carbon has no sink in the model's main runs, so any that stays shuts the face, and limits the growth by assumption. A lack of deposition by the precursor alone, or a window's upper end, is therefore no sign that it's stable. In the other limit, if its carbon can also become graphite with no barrier, which may be too easy, the precursor alone first goes on depositing at 75 °C in rev-vdW-DF2. Only bare C atoms and chains become graphite, so any other fragments can jam the face, and delay that by over 100 K.", "rev-vdW-DF2": 0.0, "r²SCAN+rVV10": 0.0, "optB88-vdW": 0.0, "RPBE": 0.0}, {"member": "CH3CH2I and then H2", "note": "The precursor's carbon has no sink in the model's main runs, so any that stays shuts the face, and limits the growth by assumption. A lack of deposition by the precursor alone, or a window's upper end, is therefore no sign that it's stable. In the other limit, if its carbon can also become graphite with no barrier, which may be too easy, the precursor alone first goes on depositing at 75 °C in rev-vdW-DF2. Only bare C atoms and chains become graphite, so any other fragments can jam the face, and delay that by over 100 K.", "optB88-vdW": 0.0, "RPBE": 0.0}, {"member": "CH3CH2OH", "note": "The precursor's carbon has no sink in the model's main runs, so any that stays shuts the face, and limits the growth by assumption. A lack of deposition by the precursor alone, or a window's upper end, is therefore no sign that it's stable. In the other limit, if its carbon can also become graphite with no barrier, which may be too easy, the precursor alone first goes on depositing at 75 °C in rev-vdW-DF2. Only bare C atoms and chains become graphite, so any other fragments can jam the face, and delay that by over 100 K.", "rev-vdW-DF2": 0.0, "r²SCAN+rVV10": 0.0, "optB88-vdW": 0.0, "RPBE": 0.0}, {"member": "CH3OH", "note": "The precursor's carbon has no sink in the model's main runs, so any that stays shuts the face, and limits the growth by assumption. A lack of deposition by the precursor alone, or a window's upper end, is therefore no sign that it's stable. In the other limit, if its carbon can also become graphite with no barrier, which may be too easy, the precursor alone first goes on depositing at 75 °C in rev-vdW-DF2. Only bare C atoms and chains become graphite, so any other fragments can jam the face, and delay that by over 100 K.", "rev-vdW-DF2": 0.0, "r²SCAN+rVV10": 0.0, "RPBE": 0.0}, {"member": "H2", "note": "The precursor's carbon has no sink in the model's main runs, so any that stays shuts the face, and limits the growth by assumption. A lack of deposition by the precursor alone, or a window's upper end, is therefore no sign that it's stable. In the other limit, if its carbon can also become graphite with no barrier, which may be too easy, the precursor alone first goes on depositing at 75 °C in rev-vdW-DF2. Only bare C atoms and chains become graphite, so any other fragments can jam the face, and delay that by over 100 K. Growth counts as self-limited at 100 °C in r²SCAN+rVV10, though it's unlimited at a lower temperature. Only thresholds tell the two apart, so it may still rise in step with the dose.", "RPBE": 0.0}, {"member": "H2O", "note": "The precursor's carbon has no sink in the model's main runs, so any that stays shuts the face, and limits the growth by assumption. A lack of deposition by the precursor alone, or a window's upper end, is therefore no sign that it's stable. In the other limit, if its carbon can also become graphite with no barrier, which may be too easy, the precursor alone first goes on depositing at 75 °C in rev-vdW-DF2. Only bare C atoms and chains become graphite, so any other fragments can jam the face, and delay that by over 100 K. Growth counts as self-limited at 100 °C in r²SCAN+rVV10, though it's unlimited at a lower temperature. Only thresholds tell the two apart, so it may still rise in step with the dose.", "rev-vdW-DF2": 0.0, "RPBE": 0.0}, {"member": "H2O2", "note": "With shared crowding, 0 K. At 75 °C rev-vdW-DF2 favours solid RhO2 after H2O2, by 0.10 eV an atom. The model keeps such atoms on top, for another dose to remove, so a real film may be less pure, or that solid. The precursor's carbon has no sink in the model's main runs, so any that stays shuts the face, and limits the growth by assumption. A lack of deposition by the precursor alone, or a window's upper end, is therefore no sign that it's stable. In the other limit, if its carbon can also become graphite with no barrier, which may be too easy, the precursor alone first goes on depositing at 75 °C in rev-vdW-DF2. Only bare C atoms and chains become graphite, so any other fragments can jam the face, and delay that by over 100 K.", "RPBE": 0.0}, {"member": "HCHO", "note": "The precursor's carbon has no sink in the model's main runs, so any that stays shuts the face, and limits the growth by assumption. A lack of deposition by the precursor alone, or a window's upper end, is therefore no sign that it's stable. In the other limit, if its carbon can also become graphite with no barrier, which may be too easy, the precursor alone first goes on depositing at 75 °C in rev-vdW-DF2. Only bare C atoms and chains become graphite, so any other fragments can jam the face, and delay that by over 100 K.", "rev-vdW-DF2": 0.0, "r²SCAN+rVV10": 0.0, "optB88-vdW": 0.0, "RPBE": 0.0}, {"member": "HCOOH", "note": "The precursor's carbon has no sink in the model's main runs, so any that stays shuts the face, and limits the growth by assumption. A lack of deposition by the precursor alone, or a window's upper end, is therefore no sign that it's stable. In the other limit, if its carbon can also become graphite with no barrier, which may be too easy, the precursor alone first goes on depositing at 75 °C in rev-vdW-DF2. Only bare C atoms and chains become graphite, so any other fragments can jam the face, and delay that by over 100 K.", "rev-vdW-DF2": 0.0, "r²SCAN+rVV10": 0.0, "RPBE": 0.0}, {"member": "HI and then H2", "note": "At 50 °C rev-vdW-DF2 favours solid RhI3 after HI, by 0.13 eV an atom. The model keeps such atoms on top, for another dose to remove, so a real film may be less pure, or that solid. The precursor's carbon has no sink in the model's main runs, so any that stays shuts the face, and limits the growth by assumption. A lack of deposition by the precursor alone, or a window's upper end, is therefore no sign that it's stable. In the other limit, if its carbon can also become graphite with no barrier, which may be too easy, the precursor alone first goes on depositing at 75 °C in rev-vdW-DF2. Only bare C atoms and chains become graphite, so any other fragments can jam the face, and delay that by over 100 K. Growth counts as self-limited at 100 °C in r²SCAN+rVV10, though it's unlimited at a lower temperature. Only thresholds tell the two apart, so it may still rise in step with the dose.", "optB88-vdW": 0.0, "RPBE": 0.0}, {"member": "N2H4", "note": "The precursor's carbon has no sink in the model's main runs, so any that stays shuts the face, and limits the growth by assumption. A lack of deposition by the precursor alone, or a window's upper end, is therefore no sign that it's stable. In the other limit, if its carbon can also become graphite with no barrier, which may be too easy, the precursor alone first goes on depositing at 75 °C in rev-vdW-DF2. Only bare C atoms and chains become graphite, so any other fragments can jam the face, and delay that by over 100 K.", "rev-vdW-DF2": 0.0, "r²SCAN+rVV10": 0.0, "RPBE": 0.0}, {"member": "N2O", "note": "With shared crowding, 0 K. The precursor's carbon has no sink in the model's main runs, so any that stays shuts the face, and limits the growth by assumption. A lack of deposition by the precursor alone, or a window's upper end, is therefore no sign that it's stable. In the other limit, if its carbon can also become graphite with no barrier, which may be too easy, the precursor alone first goes on depositing at 75 °C in rev-vdW-DF2. Only bare C atoms and chains become graphite, so any other fragments can jam the face, and delay that by over 100 K.", "RPBE": 0.0}, {"member": "NH3", "note": "The precursor's carbon has no sink in the model's main runs, so any that stays shuts the face, and limits the growth by assumption. A lack of deposition by the precursor alone, or a window's upper end, is therefore no sign that it's stable. In the other limit, if its carbon can also become graphite with no barrier, which may be too easy, the precursor alone first goes on depositing at 75 °C in rev-vdW-DF2. Only bare C atoms and chains become graphite, so any other fragments can jam the face, and delay that by over 100 K.", "rev-vdW-DF2": 0.0, "r²SCAN+rVV10": 0.0, "RPBE": 0.0}, {"member": "NH3 and then H2", "note": "The precursor's carbon has no sink in the model's main runs, so any that stays shuts the face, and limits the growth by assumption. A lack of deposition by the precursor alone, or a window's upper end, is therefore no sign that it's stable. In the other limit, if its carbon can also become graphite with no barrier, which may be too easy, the precursor alone first goes on depositing at 75 °C in rev-vdW-DF2. Only bare C atoms and chains become graphite, so any other fragments can jam the face, and delay that by over 100 K.", "RPBE": 0.0}, {"member": "O2", "note": "With shared crowding, 25 K. At 75 °C rev-vdW-DF2 favours solid RhO2 after O2, by 0.36 eV an atom. The model keeps such atoms on top, for another dose to remove, so a real film may be less pure, or that solid. The precursor's carbon has no sink in the model's main runs, so any that stays shuts the face, and limits the growth by assumption. A lack of deposition by the precursor alone, or a window's upper end, is therefore no sign that it's stable. In the other limit, if its carbon can also become graphite with no barrier, which may be too easy, the precursor alone first goes on depositing at 75 °C in rev-vdW-DF2. Only bare C atoms and chains become graphite, so any other fragments can jam the face, and delay that by over 100 K. RhO2 leaves as fast as its vapour pressure in the model allows at 350 to 400 °C in RPBE. That rate is an upper bound, and the pressure can be several powers of ten off, so any etching, onset or end of growth there is unsure.", "RPBE": 0.0}, {"member": "O2 and then CH3OH", "note": "At 50 °C rev-vdW-DF2 favours solid RhO2 after O2, by 0.32 eV an atom. The model keeps such atoms on top, for another dose to remove, so a real film may be less pure, or that solid. The precursor's carbon has no sink in the model's main runs, so any that stays shuts the face, and limits the growth by assumption. A lack of deposition by the precursor alone, or a window's upper end, is therefore no sign that it's stable. In the other limit, if its carbon can also become graphite with no barrier, which may be too easy, the precursor alone first goes on depositing at 75 °C in rev-vdW-DF2. Only bare C atoms and chains become graphite, so any other fragments can jam the face, and delay that by over 100 K. RhO2 leaves as fast as its vapour pressure in the model allows at 350 to 400 °C in RPBE. That rate is an upper bound, and the pressure can be several powers of ten off, so any etching, onset or end of growth there is unsure.", "RPBE": 0.0}, {"member": "O2 and then H2", "note": "With shared crowding, 25 K. At 75 °C rev-vdW-DF2 favours solid RhO2 after O2, by 0.36 eV an atom. The model keeps such atoms on top, for another dose to remove, so a real film may be less pure, or that solid. The precursor's carbon has no sink in the model's main runs, so any that stays shuts the face, and limits the growth by assumption. A lack of deposition by the precursor alone, or a window's upper end, is therefore no sign that it's stable. In the other limit, if its carbon can also become graphite with no barrier, which may be too easy, the precursor alone first goes on depositing at 75 °C in rev-vdW-DF2. Only bare C atoms and chains become graphite, so any other fragments can jam the face, and delay that by over 100 K. RhO2 leaves as fast as its vapour pressure in the model allows at 350 to 400 °C in RPBE. That rate is an upper bound, and the pressure can be several powers of ten off, so any etching, onset or end of growth there is unsure.", "RPBE": 0.0}, {"member": "O2 and then NH3", "note": "With shared crowding, 25 K. At 75 °C rev-vdW-DF2 favours solid RhO2 after O2, by 0.36 eV an atom; and RhO2 after NH3, by 0.33 eV an atom. The model keeps such atoms on top, for another dose to remove, so a real film may be less pure, or that solid. The precursor's carbon has no sink in the model's main runs, so any that stays shuts the face, and limits the growth by assumption. A lack of deposition by the precursor alone, or a window's upper end, is therefore no sign that it's stable. In the other limit, if its carbon can also become graphite with no barrier, which may be too easy, the precursor alone first goes on depositing at 75 °C in rev-vdW-DF2. Only bare C atoms and chains become graphite, so any other fragments can jam the face, and delay that by over 100 K. RhO2 leaves as fast as its vapour pressure in the model allows at 350 to 400 °C in RPBE. That rate is an upper bound, and the pressure can be several powers of ten off, so any etching, onset or end of growth there is unsure.", "RPBE": 0.0}, {"member": "O3", "note": "With shared crowding, 0 K. At 75 °C rev-vdW-DF2 favours solid RhO2 after O3, by 1.46 eV an atom. The model keeps such atoms on top, for another dose to remove, so a real film may be less pure, or that solid. The precursor's carbon has no sink in the model's main runs, so any that stays shuts the face, and limits the growth by assumption. A lack of deposition by the precursor alone, or a window's upper end, is therefore no sign that it's stable. In the other limit, if its carbon can also become graphite with no barrier, which may be too easy, the precursor alone first goes on depositing at 75 °C in rev-vdW-DF2. Only bare C atoms and chains become graphite, so any other fragments can jam the face, and delay that by over 100 K.", "RPBE": 0.0}, {"member": "O3 and then H2", "note": "With shared crowding, 0 K. At 75 °C rev-vdW-DF2 favours solid RhO2 after O3, by 1.46 eV an atom. The model keeps such atoms on top, for another dose to remove, so a real film may be less pure, or that solid. The precursor's carbon has no sink in the model's main runs, so any that stays shuts the face, and limits the growth by assumption. A lack of deposition by the precursor alone, or a window's upper end, is therefore no sign that it's stable. In the other limit, if its carbon can also become graphite with no barrier, which may be too easy, the precursor alone first goes on depositing at 75 °C in rev-vdW-DF2. Only bare C atoms and chains become graphite, so any other fragments can jam the face, and delay that by over 100 K.", "RPBE": 0.0}, {"member": "chd", "note": "The precursor's carbon has no sink in the model's main runs, so any that stays shuts the face, and limits the growth by assumption. A lack of deposition by the precursor alone, or a window's upper end, is therefore no sign that it's stable. In the other limit, if its carbon can also become graphite with no barrier, which may be too easy, the precursor alone first goes on depositing at 75 °C in rev-vdW-DF2. Only bare C atoms and chains become graphite, so any other fragments can jam the face, and delay that by over 100 K.", "rev-vdW-DF2": 0.0, "r²SCAN+rVV10": 0.0, "RPBE": 0.0}]}]}